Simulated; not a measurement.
{"property": "local vibrational modes of a defect", "host": "monoclinic HfO₂", "formula": "HfO2", "defect": "Si on a site of Hf paired with an interstitial H", "symbol": "Si_Hf–H_i", "charge": "-1", "space_group_of_the_host": "P2_1/c", "series": ["Local modes of an interstitial H paired with another defect, in monoclinic HfO₂", "Local modes of Si_Hf–H_i in monoclinic HfO₂, by charge", "Local modes of Si_Hf–H_i(-1) across hosts"], "method": "Every value is calculated by DFT, and not measured, in the plane-wave PAW program VASP 6.6.1, and is in the meta-GGA r²SCAN unless it's under another method's name. The cell has 96 sites, on the lattice of r²SCAN in our DFT code, with one mean-value k-point, a cutoff of 500 eV and the PAW files H_GW, Hf_sv_GW, O_GW_new and Si. Its charge has a uniform background, and its forces no correction for that. Each run began with a rough one in PBEsol, from neutral atoms, whose mismatch in charge can set off a BRMIX warning there. The form and spin that it starts from were the lowest at this charge in HSE06, in a search of many sites, shapes and spins in our DFT code, on an earlier build, in which this charge is stable for some Fermi levels. That leaves out states whose carrier spreads into the host's bands. Such a search misses a lower form in about 4% of cases. r²SCAN relaxed that start, and moved each light atom (H#2 and Si#1) by ±0.02 Å along three axes. The other force constants began as the perfect supercell's in r²SCAN, with guessed springs for new bonds. Those that a local mode needs were then calculated, by further moves along it, until at least 95% of it lay along calculated moves. That analysis is by our own code. To compare methods, the screened hybrid HSE06 and the GGAs PBEsol and RPBE were each set to relax the defect in that cell, and to move it there along the highest of those modes, up to three (only the highest of a degenerate set), allowing for a small change in their shape. All keep that one lattice. Each method's own would change its values. A stretch's anharmonic levels solve Schrödinger's equation on r²SCAN's curve along that mode alone. That leaves out its coupling to bends, rotation and the neighbours' own motion, which matters most for H between two atoms or in a strong hydrogen bond. There is no dispersion term, spin–orbit coupling, temperature or zero-point expansion of the lattice.", "lab_check": "For modes of H, r²SCAN passed a check against 43 measured lines, mostly stretches, in Si, Ge, III–V and II–VI compounds and oxides. Taking the anharmonic fundamental where one is given, it was 3.3% off on average and 12% at worst, and its changes between defects in one host were 15% off, with the right sign in all 61 that were over 3%. Ten of those stretches have only a harmonic value, which was 5% too high on average. With the same anharmonic shifts, HSE06 was about 4% off (mostly too high), PBEsol 6% (mostly too low) and RPBE 3%. For modes of heavier atoms, r²SCAN passed a check against 45 measured lines in semiconductors, with none in an oxide. It found no mode for one. Its harmonic values of the rest were 2.0% off on average and 9% at worst, and its changes between defects in one host were 8% off, with the right sign in 269 of the 270 that were over 3%. HSE06 was about 2% off, and PBEsol and RPBE 3 to 4% too low. Over both H and heavier atoms, 45 isotope shifts were 4.6% off. Most of the measured lines were read in abstracts, reviews and tables, and no mode in a gap of the host's bands was among them.", "known_error": "In 95 defects in oxides, nitrides and other crystals with wide gaps, a cell of about twice this size changed local modes by 0.5% on average and 2.6% at most, but for one that relaxed otherwise. A 2×2×2 k-mesh changed those of about 120 defects by 0.2% on average and 3% at most. Harder PAW files at 950 eV changed 115 defects' modes by 0.5% on average and 7% at most. Moving every atom changed three defects' by at most 0.2%. A mode near a band's edge can count as local in one cell and not in another, and one can be missed if it's weakly localised, above all in a gap, or if it lies mostly on a displaced neighbour. Under 1,000 cm⁻¹ HSE06's values, which come from its forces, are now and then rough. ", "definitions": "A local mode here lies outside the perfect crystal's phonon bands (over 1% above their top, or in a gap and 2.5% clear of them), and has at least 30% of its kinetic energy on the light atoms and their neighbours. The defect's other atoms may have modes of their own, which are given apart, and only where they were calculated and lie over 2% above the bands. The point group is that of the atoms within about 3 Å of the defect, to 0.05 Å. Modes that it makes degenerate are given as one, at their mean, since the cell's shape and its k-points can split them, and can lower the point group too. Wavenumbers are harmonic unless they're called anharmonic, and are for each element's commonest isotope. Whether a mode shows in infrared absorption or Raman scattering isn't calculated. A light atom's force constants and own wavenumbers are with every other atom held, along its three principal axes, and aren't lines of a spectrum. Its quartiles are those of the wavenumbers among which its kinetic energy along that axis is shared once all atoms move. Inside the host's bands these are rough, since they rest mostly on the perfect crystal's force constants, and are no sharp lines. A small v is a vacancy.", "structure_in_r²SCAN": {"shape": "One Si lies 0.76 Å from a 7-fold site of Hf, with 1 H at 1.40 Å and 3 O at 1.63 to 1.66 Å. One H lies between the sites, with 1 Si at 1.40 Å and 4 O at 2.05 to 2.27 Å. Those two atoms are 1.40 Å apart.", "point_group": "C1", "atoms_Å": {"Si#1": "0.000 0.000 0.000", "H#2": "1.285 -0.385 0.391", "O#3": "-0.518 1.252 0.909", "O#4": "-1.123 -1.190 -0.036", "O#5": "-0.125 0.474 -1.586"}, "largest_force_left_eV/Å": 0.002}, "electrons_in_r²SCAN": {"net_spin_μB": 0, "least_gap_within_one_spin_at_the_k_point_eV": 4.4, "energies_of_other_net_spins_above_it_unrelaxed_eV": {"2 μB": 4.62}}, "top_of_the_host's_phonon_bands_in_r²SCAN": "820 cm⁻¹, from the force constants of a perfect cell of 144 sites. Those lack the long-range field of the longest longitudinal optical waves, which may lie higher, or in a gap. Without that field a gap among the optical bands can also close, and a mode in it then isn't listed.", "local_modes": [{"r²SCAN_wavenumber_cm⁻¹": 2738, "degeneracy": 1, "lies": "234% above the host's phonon bands", "motion": "It mainly stretches Si#1–H#2.", "shares_of_its_kinetic_energy": {"H#2": 0.97, "Si#1": 0.03}, "moves_for_a_longest_of_1": {"H#2": "0.91 -0.29 0.28"}, "changes_of_bonds_with_those_moves": {"Si#1–H#2": 1.03}, "isotopes_in_r²SCAN": [{"change": "D in place of H at H#2", "wavenumber_cm⁻¹": 1969, "shift_cm⁻¹": -768.9, "ratio_of_H's_to_D's": 1.39}, {"change": "³⁰Si in place of ²⁸Si at Si#1", "wavenumber_cm⁻¹": 2735, "shift_cm⁻¹": -2.9}], "anharmonic_in_r²SCAN": {"fundamental_cm⁻¹": 2675, "change_from_the_harmonic_%": -2.3, "first_overtone_cm⁻¹": 5288, "fundamental_with_D_cm⁻¹": 1937, "ratio_of_H's_to_D's": 1.381, "change_in_Si#1–H#2_in_Å_and_energy_in_eV": ["-0.286 1.689", "-0.143 0.339", "0.000 0.000", "0.143 0.226", "0.286 0.750", "0.429 1.415"]}, "by_method_cm⁻¹": {"r²SCAN": 2738, "HSE06": 2735, "PBEsol": 2604, "RPBE": 2700}, "methods'_range_as_%_of_their_mean": 5.0}, {"r²SCAN_wavenumber_cm⁻¹": 983, "degeneracy": 1, "lies": "20% above the host's phonon bands", "motion": "H#2 moves across its bond to Si#1: a bend, or wag.", "shares_of_its_kinetic_energy": {"H#2": 0.53, "O#3": 0.21, "O#4": 0.12, "Si#1": 0.09}, "moves_for_a_longest_of_1": {"Si#1": "-0.01 -0.07 -0.04", "H#2": "-0.08 -0.82 -0.57", "O#3": "-0.08 0.12 0.07", "O#4": "0.09 0.08 -0.01"}, "changes_of_bonds_with_those_moves": {"Si#1–O#3": 0.23, "Si#1–O#4": -0.18}, "isotopes_in_r²SCAN": [{"change": "D in place of H at H#2", "no_value": "It then mixes with other modes, or no longer counts as local."}, {"change": "³⁰Si in place of ²⁸Si at Si#1", "wavenumber_cm⁻¹": 981, "shift_cm⁻¹": -2.7}], "by_method_cm⁻¹": {"r²SCAN": 983, "HSE06": 979, "PBEsol": 934, "RPBE": 961}, "methods'_range_as_%_of_their_mean": 5.1}, {"r²SCAN_wavenumber_cm⁻¹": 948, "degeneracy": 1, "lies": "16% above the host's phonon bands", "shares_of_its_kinetic_energy": {"O#4": 0.46, "H#2": 0.3, "O#3": 0.12, "Si#1": 0.09}, "moves_for_a_longest_of_1": {"Si#1": "0.09 0.04 -0.01", "H#2": "0.41 0.18 -0.89", "O#3": "-0.07 0.12 0.06", "O#4": "-0.21 -0.22 0.00"}, "changes_of_bonds_with_those_moves": {"Si#1–O#3": 0.15, "Si#1–O#4": 0.41}, "isotopes_in_r²SCAN": [{"change": "D in place of H at H#2", "no_value": "It then mixes with other modes, or no longer counts as local."}, {"change": "³⁰Si in place of ²⁸Si at Si#1", "wavenumber_cm⁻¹": 945, "shift_cm⁻¹": -2.6}, {"change": "¹⁸O in place of ¹⁶O at O#4", "no_value": "It then mixes with other modes, or no longer counts as local."}], "by_method_cm⁻¹": {"r²SCAN": 948, "HSE06": 945, "PBEsol": 908, "RPBE": 929}, "methods'_range_as_%_of_their_mean": 4.2}, {"r²SCAN_wavenumber_cm⁻¹": 919, "degeneracy": 1, "lies": "12% above the host's phonon bands", "motion": "H#2 moves across its bond to Si#1: a bend, or wag.", "shares_of_its_kinetic_energy": {"H#2": 0.49, "Si#1": 0.2, "O#3": 0.15, "O#4": 0.06, "O#5": 0.02}, "moves_for_a_longest_of_1": {"Si#1": "-0.02 -0.10 -0.07", "H#2": "0.29 0.96 -0.01", "O#3": "-0.03 0.11 0.08", "O#4": "0.04 0.08 -0.01", "O#5": "0.01 -0.01 0.05"}, "changes_of_bonds_with_those_moves": {"Si#1–O#3": 0.24, "Si#1–O#4": -0.17}, "isotopes_in_r²SCAN": [{"change": "D in place of H at H#2", "no_value": "It then mixes with other modes, or no longer counts as local."}, {"change": "³⁰Si in place of ²⁸Si at Si#1", "wavenumber_cm⁻¹": 913, "shift_cm⁻¹": -5.9}, {"change": "¹⁸O in place of ¹⁶O at O#3", "wavenumber_cm⁻¹": 916, "shift_cm⁻¹": -3.2}]}, {"r²SCAN_wavenumber_cm⁻¹": 909, "degeneracy": 1, "lies": "11% above the host's phonon bands", "motion": "H#2 moves across its bond to Si#1: a bend, or wag.", "shares_of_its_kinetic_energy": {"H#2": 0.48, "O#3": 0.23, "Si#1": 0.08, "O#5": 0.08, "O#4": 0.07}, "moves_for_a_longest_of_1": {"Si#1": "0.06 -0.05 -0.03", "H#2": "-0.30 -0.24 0.92", "O#3": "-0.05 0.12 0.11", "O#4": "-0.05 -0.07 0.03", "O#5": "-0.02 0.04 -0.09"}, "changes_of_bonds_with_those_moves": {"Si#1–O#3": 0.24}, "isotopes_in_r²SCAN": [{"change": "D in place of H at H#2", "no_value": "It then mixes with other modes, or no longer counts as local."}, {"change": "³⁰Si in place of ²⁸Si at Si#1", "wavenumber_cm⁻¹": 906, "shift_cm⁻¹": -3.2}, {"change": "¹⁸O in place of ¹⁶O at O#3", "wavenumber_cm⁻¹": 888, "shift_cm⁻¹": -21.4}]}, {"r²SCAN_wavenumber_cm⁻¹": 852, "degeneracy": 1, "lies": "4% above the host's phonon bands, but so near them that the longest longitudinal optical waves, which the cell lacks, may reach it", "motion": "It mainly stretches O#5–Si#1.", "shares_of_its_kinetic_energy": {"O#5": 0.54, "Si#1": 0.28, "H#2": 0.04, "O#4": 0.02}, "moves_for_a_longest_of_1": {"Si#1": "-0.07 -0.23 0.46", "H#2": "0.51 0.41 -0.76", "O#3": "-0.03 0.06 -0.01", "O#4": "0.11 0.15 -0.04", "O#5": "0.10 0.39 -0.85"}, "changes_of_bonds_with_those_moves": {"Si#1–O#4": -0.38, "Si#1–O#5": 1.42}, "isotopes_in_r²SCAN": [{"change": "D in place of H at H#2", "no_value": "It then mixes with other modes, or no longer counts as local."}, {"change": "³⁰Si in place of ²⁸Si at Si#1", "wavenumber_cm⁻¹": 844, "shift_cm⁻¹": -7.8}, {"change": "¹⁸O in place of ¹⁶O at O#5", "no_value": "It then mixes with other modes, or no longer counts as local."}]}], "light_atoms_in_r²SCAN": [{"atom": "H#2", "neighbours_Å": {"Si#1": 1.397}, "principal_axes": [{"axis": "-0.91 0.29 -0.28", "force_constant_eV/Å²": 26.9, "own_wavenumber_cm⁻¹": 2695, "quartiles_cm⁻¹": [2740, 2740, 2740]}, {"axis": "0.07 0.80 0.60", "force_constant_eV/Å²": 3.2, "own_wavenumber_cm⁻¹": 930, "quartiles_cm⁻¹": [920, 980, 980]}, {"axis": "0.40 0.53 -0.75", "force_constant_eV/Å²": 2.93, "own_wavenumber_cm⁻¹": 889, "quartiles_cm⁻¹": [910, 910, 950]}], "harmonic_zero_point_energy_saved_by_D_meV": 81}, {"atom": "Si#1", "neighbours_Å": {"H#2": 1.397, "O#3": 1.632, "O#4": 1.636, "O#5": 1.66}, "principal_axes": [{"axis": "-0.85 -0.09 -0.52", "force_constant_eV/Å²": 50.7, "own_wavenumber_cm⁻¹": 702, "quartiles_cm⁻¹": [360, 430, 660]}, {"axis": "-0.33 0.86 0.39", "force_constant_eV/Å²": 41.8, "own_wavenumber_cm⁻¹": 638, "quartiles_cm⁻¹": [340, 450, 910]}, {"axis": "0.41 0.50 -0.76", "force_constant_eV/Å²": 33.8, "own_wavenumber_cm⁻¹": 573, "quartiles_cm⁻¹": [330, 400, 850]}]}], "bonds_by_method_Å": {"Si#1–H#2": {"r²SCAN": 1.397, "HSE06": 1.401, "PBEsol": 1.42, "RPBE": 1.402}}, "host_crystal": {"primitive_cell_Å": ["5.1136 0.0000 -0.0068", "0.0000 5.1816 0.0000", "-0.8647 0.0000 5.2237"], "supercell_matrices": {"96 sites": [[0, 0, -2], [2, 0, 1], [-1, -2, 0]]}}, "run_times": ["r²SCAN relaxation, force constants and local modes, in VASP, in the small cell (97 atoms): 4,791 s on 32 vCPUs (AMD EPYC).", "HSE06 relaxation and displacements, in VASP, in the small cell (97 atoms): 6,604 s on 32 vCPUs (AMD EPYC).", "PBEsol relaxation and displacements, in VASP, in the small cell (97 atoms): 1,612 s on 16 vCPUs (AMD EPYC).", "RPBE relaxation and displacements, in VASP, in the small cell (97 atoms): 1,238 s on 16 vCPUs (AMD EPYC).", "r²SCAN single point at another spin, in VASP, in the small cell (97 atoms): 236 s on 32 vCPUs (AMD EPYC)."]}